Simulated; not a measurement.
{"property": "local vibrational modes of a defect", "host": "wurtzite GaN", "formula": "GaN", "defect": "As on a site of N paired with Be on a site of Ga", "symbol": "As_N–Be_Ga", "charge": "+1", "space_group_of_the_host": "P6_3mc", "series": ["Local modes of Be on a site of Ga paired with another defect, in wurtzite GaN", "Local modes of As_N–Be_Ga in wurtzite GaN, by charge", "Local modes of As_N–Be_Ga(+1) across hosts"], "method": "Every value is calculated by DFT, and not measured, in the plane-wave PAW program VASP 6.6.1, and is in the meta-GGA r²SCAN unless it's under another method's name. The cell has 72 sites, on the lattice of r²SCAN in our DFT code, with one mean-value k-point, a cutoff of 500 eV and the PAW files As_GW, Be, Ga_d_GW and N_GW_new. Its charge has a uniform background, and its forces no correction for that. Each run began with a rough one in PBEsol, from neutral atoms, whose mismatch in charge can set off a BRMIX warning there. The form and spin that it starts from were the lowest at this charge in HSE06, in a search of many sites, shapes and spins in our DFT code, on an earlier build, in which this charge is stable for some Fermi levels. That leaves out states whose carrier spreads into the host's bands. Such a search misses a lower form in about 4% of cases. r²SCAN relaxed that start, and moved the light atom (Be#1) by ±0.02 Å along three axes. The other force constants began as the perfect supercell's in r²SCAN, with guessed springs for new bonds. Those that a local mode needs were then calculated, by further moves along it, until at least 95% of it lay along calculated moves. That analysis is by our own code. To compare methods, the screened hybrid HSE06 and the GGAs PBEsol and RPBE were each set to relax the defect in that cell, and to move it there along the highest of those modes, up to three (only the highest of a degenerate set), allowing for a small change in their shape. All keep that one lattice. Each method's own would change its values. There is no dispersion term, spin–orbit coupling, temperature or zero-point expansion of the lattice.", "lab_check": "For modes of heavier atoms, r²SCAN passed a check against 45 measured lines in semiconductors, with none in an oxide. It found no mode for one. Its harmonic values of the rest were 2.0% off on average and 9% at worst, and its changes between defects in one host were 8% off, with the right sign in 269 of the 270 that were over 3%. HSE06 was about 2% off, and PBEsol and RPBE 3 to 4% too low. Over both H and heavier atoms, 45 isotope shifts were 4.6% off. Most of the measured lines were read in abstracts, reviews and tables, and no mode in a gap of the host's bands was among them.", "known_error": "In 95 defects in oxides, nitrides and other crystals with wide gaps, a cell of about twice this size changed local modes by 0.5% on average and 2.6% at most, but for one that relaxed otherwise. A 2×2×2 k-mesh changed those of about 120 defects by 0.2% on average and 3% at most. Harder PAW files at 950 eV changed 115 defects' modes by 0.5% on average and 7% at most. Moving every atom changed three defects' by at most 0.2%. A mode near a band's edge can count as local in one cell and not in another, and one can be missed if it's weakly localised, above all in a gap, or if it lies mostly on a displaced neighbour. Under 1,000 cm⁻¹ HSE06's values, which come from its forces, are now and then rough. ", "definitions": "A local mode here lies outside the perfect crystal's phonon bands (over 1% above their top, or in a gap and 2.5% clear of them), and has at least 30% of its kinetic energy on the light atoms and their neighbours. The defect's other atoms may have modes of their own, which are given apart, and only where they were calculated and lie over 2% above the bands. The point group is that of the atoms within about 3 Å of the defect, to 0.05 Å. Modes that it makes degenerate are given as one, at their mean, since the cell's shape and its k-points can split them, and can lower the point group too. Wavenumbers are harmonic unless they're called anharmonic, and are for each element's commonest isotope. Whether a mode shows in infrared absorption or Raman scattering isn't calculated. A light atom's force constants and own wavenumbers are with every other atom held, along its three principal axes, and aren't lines of a spectrum. Its quartiles are those of the wavenumbers among which its kinetic energy along that axis is shared once all atoms move. Inside the host's bands these are rough, since they rest mostly on the perfect crystal's force constants, and are no sharp lines. A small v is a vacancy.", "notes": ["In the search r²SCAN preferred a somewhat different structure, so in r²SCAN this one may be metastable.", "As r²SCAN relaxed it, a distance about the light atoms changed by 0.81 Å, so this may not be the searched form.", "HSE06 has no value for a mode that may mix strongly with others in that method, or that it found unstable."], "structure_in_r²SCAN": {"shape": "One As lies on a 4-fold site of N, with 1 Be at 2.31 Å, 3 Ga at 2.31 to 2.32 Å and 3 N at 2.89 to 2.98 Å. One Be lies 0.57 Å from a 4-fold site of Ga, with 3 N at 1.70 to 1.71 Å and 1 As at 2.31 Å. Those two atoms are 2.31 Å apart.", "point_group": "Cs", "atoms_Å": {"Be#1": "0.000 0.000 0.000", "N#2": "-0.417 -0.242 1.629", "N#3": "-0.422 1.440 -0.798", "N#4": "1.024 -1.110 -0.798", "As#5": "-1.863 -1.091 -0.830", "Ga#6": "2.735 -0.241 -0.200"}, "largest_force_left_eV/Å": 0.006}, "electrons_in_r²SCAN": {"net_spin_μB": 0, "least_gap_within_one_spin_at_the_k_point_eV": 0.51, "energies_of_other_net_spins_above_it_unrelaxed_eV": {"2 μB": 0.32}}, "top_of_the_host's_phonon_bands_in_r²SCAN": "742 cm⁻¹, from the force constants of a perfect cell of 156 sites. Those lack the long-range field of the longest longitudinal optical waves, which may lie higher, or in a gap. Without that field a gap among the optical bands can also close, and a mode in it then isn't listed.", "local_modes": [{"r²SCAN_wavenumber_cm⁻¹": 764, "degeneracy": 1, "lies": "3% above the host's phonon bands, but so near them that the longest longitudinal optical waves, which the cell lacks, may reach it", "shares_of_its_kinetic_energy": {"Be#1": 0.47, "N#3": 0.18, "N#2": 0.12, "N#4": 0.03}, "moves_for_a_longest_of_1": {"Be#1": "0.08 -0.62 0.78", "N#2": "0.01 0.15 -0.37", "N#3": "-0.11 0.38 -0.31", "N#4": "-0.02 0.11 -0.15"}, "changes_of_bonds_with_those_moves": {"Be#1–N#2": -1.2, "Be#1–N#3": 1.41}, "direction_of_Be#1's_move": "38° from the c axis", "by_method_cm⁻¹": {"r²SCAN": 764, "HSE06": 790, "PBEsol": 765, "RPBE": 794}, "methods'_range_as_%_of_their_mean": 3.8}, {"r²SCAN_wavenumber_cm⁻¹": 750, "degeneracy": 1, "lies": "1% above the host's phonon bands, but so near them that the longest longitudinal optical waves, which the cell lacks, may reach it", "shares_of_its_kinetic_energy": {"Be#1": 0.44, "N#4": 0.16, "N#2": 0.09, "N#3": 0.06}, "moves_for_a_longest_of_1": {"Be#1": "-0.51 0.65 0.56", "N#2": "0.15 -0.15 -0.30", "N#3": "0.15 -0.25 -0.05", "N#4": "0.27 -0.31 -0.26"}, "changes_of_bonds_with_those_moves": {"Be#1–N#2": -0.87, "Be#1–N#3": -0.64, "Be#1–N#4": 1.48, "Be#1–As#5": 0.1}, "direction_of_Be#1's_move": "56° from the c axis", "by_method_cm⁻¹": {"r²SCAN": 750, "HSE06": 774, "PBEsol": 751, "RPBE": 778}, "methods'_range_as_%_of_their_mean": 3.6}, {"r²SCAN_wavenumber_cm⁻¹": 521, "degeneracy": 1, "lies": "in the gap between the host's phonon bands, from 342 to 538 cm⁻¹", "motion": "It's mostly a motion of other atoms, with under a tenth of its kinetic energy on Be#1.", "shares_of_its_kinetic_energy": {"N#2": 0.34, "N#3": 0.25, "N#4": 0.06, "Be#1": 0.05}, "moves_for_a_longest_of_1": {"Be#1": "-0.07 -0.45 0.14", "N#2": "-0.77 -0.63 -0.11", "N#3": "0.69 0.23 0.44", "N#4": "-0.07 -0.37 0.15"}, "changes_of_bonds_with_those_moves": {"Be#1–N#3": 0.25, "Be#1–As#5": -0.24}, "by_method_cm⁻¹": {"r²SCAN": 521, "PBEsol": 502, "RPBE": 510}, "methods'_range_as_%_of_their_mean": 3.7}, {"r²SCAN_wavenumber_cm⁻¹": 514, "degeneracy": 1, "lies": "in the gap between the host's phonon bands, from 342 to 538 cm⁻¹", "shares_of_its_kinetic_energy": {"N#3": 0.24, "N#2": 0.22, "N#4": 0.17, "Be#1": 0.11}, "moves_for_a_longest_of_1": {"Be#1": "0.78 -0.29 0.05", "N#2": "0.91 0.23 0.23", "N#3": "0.98 0.14 0.14", "N#4": "-0.34 -0.70 -0.33", "As#5": "-0.05 0.00 0.00"}, "changes_of_bonds_with_those_moves": {"Be#1–N#3": 0.27, "Be#1–N#4": -0.23, "Be#1–As#5": 0.55}}, {"r²SCAN_wavenumber_cm⁻¹": 493, "degeneracy": 1, "lies": "in the gap between the host's phonon bands, from 342 to 538 cm⁻¹", "shares_of_its_kinetic_energy": {"N#4": 0.4, "N#3": 0.18, "Be#1": 0.12, "N#2": 0.09, "Ga#6": 0.03}, "moves_for_a_longest_of_1": {"Be#1": "0.26 0.44 0.45", "N#2": "0.11 0.17 0.44", "N#3": "0.33 0.52 0.26", "N#4": "0.79 0.47 0.40", "As#5": "-0.04 -0.03 -0.03", "Ga#6": "-0.10 -0.04 -0.03"}, "changes_of_bonds_with_those_moves": {"Be#1–N#3": 0.15, "Be#1–N#4": 0.32, "Be#1–As#5": 0.63}, "isotopes_in_r²SCAN": [{"change": "¹⁵N in place of ¹⁴N at N#4", "wavenumber_cm⁻¹": 486, "shift_cm⁻¹": -7.5}]}, {"r²SCAN_wavenumber_cm⁻¹": 394, "degeneracy": 1, "lies": "in the gap between the host's phonon bands, from 342 to 538 cm⁻¹", "shares_of_its_kinetic_energy": {"N#3": 0.22, "N#2": 0.2, "Be#1": 0.2, "As#5": 0.05, "N#4": 0.03}, "moves_for_a_longest_of_1": {"Be#1": "0.12 0.52 -0.85", "N#2": "0.00 0.07 -0.81", "N#3": "0.25 0.77 -0.29", "N#4": "0.09 0.11 -0.26", "As#5": "0.01 0.10 -0.15"}, "changes_of_bonds_with_those_moves": {"Be#1–N#2": 0.13}}, {"r²SCAN_wavenumber_cm⁻¹": 383, "degeneracy": 1, "lies": "in the gap between the host's phonon bands, from 342 to 538 cm⁻¹", "shares_of_its_kinetic_energy": {"N#4": 0.31, "Be#1": 0.13, "As#5": 0.1, "N#3": 0.08, "Ga#6": 0.07, "N#2": 0.04}, "moves_for_a_longest_of_1": {"Be#1": "0.54 -0.51 -0.34", "N#2": "0.06 -0.10 -0.34", "N#3": "-0.02 -0.51 -0.06", "N#4": "0.97 -0.21 -0.12", "As#5": "0.14 -0.17 -0.09", "Ga#6": "-0.21 0.01 0.01"}, "isotopes_in_r²SCAN": [{"change": "¹⁵N in place of ¹⁴N at N#4", "wavenumber_cm⁻¹": 379, "shift_cm⁻¹": -4.1}]}], "light_atoms_in_r²SCAN": [{"atom": "Be#1", "neighbours_Å": {"N#2": 1.699, "N#3": 1.699, "N#4": 1.709, "As#5": 2.313}, "principal_axes": [{"axis": "0.10 -0.64 0.76", "force_constant_eV/Å²": 13.3, "own_wavenumber_cm⁻¹": 633, "quartiles_cm⁻¹": [390, 690, 760]}, {"axis": "-0.40 0.67 0.62", "force_constant_eV/Å²": 12.8, "own_wavenumber_cm⁻¹": 622, "quartiles_cm⁻¹": [390, 670, 750]}, {"axis": "0.91 0.37 0.19", "force_constant_eV/Å²": 10.6, "own_wavenumber_cm⁻¹": 565, "quartiles_cm⁻¹": [570, 570, 590]}]}], "bonds_by_method_Å": {"mean from Be#1 to N#2, N#3 and N#4": {"r²SCAN": 1.702, "HSE06": 1.697, "PBEsol": 1.706, "RPBE": 1.693}}, "host_crystal": {"primitive_cell_Å": ["3.1839 0.0000 0.0000", "-1.5920 2.7574 0.0000", "0.0000 0.0000 5.1846"], "supercell_matrices": {"72 sites": [[-2, 1, 1], [2, -1, 1], [3, 3, 1]]}}, "run_times": ["r²SCAN relaxation, force constants and local modes, in VASP, in the small cell (72 atoms): 5,332 s on 16 vCPUs (Intel Xeon).", "HSE06 relaxation and displacements, in VASP, in the small cell (72 atoms): 2,835 s on 32 vCPUs (AMD EPYC).", "PBEsol relaxation and displacements, in VASP, in the small cell (72 atoms): 380 s on 16 vCPUs (AMD EPYC).", "RPBE relaxation and displacements, in VASP, in the small cell (72 atoms): 475 s on 16 vCPUs (Intel Xeon).", "r²SCAN single point at another spin, in VASP, in the small cell (72 atoms): 197 s on 16 vCPUs (Intel Xeon)."]}